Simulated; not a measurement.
{"series": "Adsorption of NO on α-Al₂O₃(0001)", "what_changes": "how the surface is ended", "about": "These values are gathered from the members' own records, and the series may have further members that aren't given here. A pair of members is compared in the methods that have both. The methods disagree on it if two put it in opposite orders, each by more than any stated margin, and it's otherwise too close to tell if one is within that margin. Signs are counted likewise. A percentage is null where the mean size is within the margin. Agreement between methods doesn't show that they're right.", "quantities": [{"quantity": "adsorption energy, in eV", "methods_and_checks": ["Plane-wave PAW DFT, with one adsorbate in a periodic slab's cell. A learned potential proposed the poses, r²SCAN+rVV10 relaxed the best, and the other functionals took its lowest structure, which they relaxed again on metals and left as it was elsewhere, so another form may be lower in them. Each value is for the lowest structure found in which the adsorbate stays whole, counted from the clean slab and the free adsorbate, and is negative for binding. A member that reacted in every start, or in effect in its lowest structure, is missing. Reactions weren't searched for and no barrier was calculated, so a member with no remark on a lower product may be only metastable too. Members can also differ in their cell, as each one's coverage shows, and unlike surfaces in their slab's thickness and in how fully they're ended."], "members": [{"member": "bare α-Al₂O₃(0001)", "note": "0.7 per nm²; N bonded to the surface's Al at 2.08 Å; its class is unchecked against measurements", "r²SCAN+rVV10": -0.66, "rev-vdW-DF2": -0.62, "RPBE-D3": -0.55, "HSE06-D3": -0.52, "ωB97M-V": -0.45}, {"member": "fluorinated α-Al₂O₃(0001), with 15.3 bridging F per nm²", "note": "0.7 per nm²; no bond to the surface; its class is unchecked against measurements", "r²SCAN+rVV10": -0.12, "rev-vdW-DF2": -0.1, "RPBE-D3": -0.11, "HSE06-D3": -0.12, "ωB97M-V": -0.12}, {"member": "hydroxylated α-Al₂O₃(0001), with 15.3 bridging OH per nm²", "note": "0.7 per nm²; hydrogen-bonded; its class is unchecked against measurements", "r²SCAN+rVV10": -0.3, "rev-vdW-DF2": -0.29, "RPBE-D3": -0.27, "HSE06-D3": -0.21, "ωB97M-V": -0.19}], "agreement": {"margin": 0.05, "all methods": {"on_each_member's_sign": {"agree": 3, "disagree": 0}, "on_each_pair's_order": {"agree": 3, "disagree": 0}}, "rev-vdW-DF2 against r²SCAN+rVV10": {"on_each_member's_sign": {"agree": 3, "disagree": 0}, "on_each_pair's_order": {"agree": 3, "disagree": 0}, "mean_difference": 0.0233, "mean_absolute_difference_as_percent_of_the_mean_size": 6.5, "mean_absolute_difference_in_changes_between_members_as_percent_of_their_mean_size": 5.6}, "RPBE-D3 against r²SCAN+rVV10": {"on_each_member's_sign": {"agree": 3, "disagree": 0}, "on_each_pair's_order": {"agree": 3, "disagree": 0}, "mean_difference": 0.05, "mean_absolute_difference_as_percent_of_the_mean_size": 13.9, "mean_absolute_difference_in_changes_between_members_as_percent_of_their_mean_size": 18.5}, "HSE06-D3 against r²SCAN+rVV10": {"on_each_member's_sign": {"agree": 3, "disagree": 0}, "on_each_pair's_order": {"agree": 3, "disagree": 0}, "mean_difference": 0.0767, "mean_absolute_difference_as_percent_of_the_mean_size": 21.3, "mean_absolute_difference_in_changes_between_members_as_percent_of_their_mean_size": 25.9}, "ωB97M-V against r²SCAN+rVV10": {"on_each_member's_sign": {"agree": 3, "disagree": 0}, "on_each_pair's_order": {"agree": 3, "disagree": 0}, "mean_difference": 0.107, "mean_absolute_difference_as_percent_of_the_mean_size": 29.6, "mean_absolute_difference_in_changes_between_members_as_percent_of_their_mean_size": 38.9}}}]}